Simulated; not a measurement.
{"property": "cleavage with guests", "host": "Ru", "host_structure": "hcp", "plane": "(1 0 -1 0)", "guest": "H between sites", "coverage": "4.34 per nm², which is 1 in 2 of the plane's own cells", "series": ["The cleavage of hcp Ru on (1 0 -1 0), with guests between sites, 1 in 2 cells", "The cleavage of hcp Ru on (1 0 -1 0), with H between sites"], "definition": "The guests lie in an ordered sheet at the cut. The work of separation is the energy to part the crystal at a cut, per unit area, and so is the sum of the two new faces' energies. The rigid one moves the two sides apart with no atom relaxed, and the traction is its slope with the opening. The relaxed work's change for each guest is the guest's energy on the new face less that in the crystal, which is the segregation energy in Rice and Wang's theory of embrittlement. A negative one weakens the crystal. The number of guests is fixed, as in a fast fracture, and every cell is neutral. The relaxed work takes them from their lowest form in the crystal to their lowest on a face, and the rigid one parts the crystal as it has relaxed around them. The rigid values are those of one cut. The cut one layer further along, or one that leaves the guests on the other half, can be weaker. Other defects of the same atoms in the crystal, such as a guest on a host atom's site, with that atom pushed out, weren't searched, and may be lower. The z axis is the plane's normal, so a slab's upper face is (1 0 -1 0).", "method": "r²SCAN in VASP 6.6.1 (a patched build), on 20 sites that are 11.7 Å thick, in a cell of 5.05 × 5.05 Å at 115°, with about 12.5 Å of vacuum once they're apart. The learned potential PET-MAD ranked the plane's cuts, of which r²SCAN's lowest was taken, and searched the clean faces for a reconstruction in this cell. It then relaxed the guest from a grid over the faces and from just under them, and from the crystal's empty spheres near the cut, in 144 relaxations. r²SCAN relaxed the lowest forms, and every value and structure here is DFT's. In the crystal the plane's lattice and the cell's lean were held, and its height relaxed on the coarser mesh, so the traction at no opening isn't quite zero. The guest was given no moment of its own in its relaxations. In the guest's relaxations, the host's own atoms were given moments only on a face whose clean form has some. Proposed forms in which a layer peels off, or a whole dense plane of a clean face slides onto other sites, were left out, since in a metastable crystal they begin another phase. The slab's middle, with 4 of its atoms, was held as in the crystal. The rest was relaxed on 32 k-points, and the energy is on 81 k-points, with Methfessel–Paxton smearing of 0.16 eV and, where its faces differ, a dipole correction. A relaxation had that only if the slab has a gap and its two vacuum levels differ by over 1 eV. The closed cell has the same points in the plane, and its cut was opened by lengthening its third vector, with fewer points along that as it opens, which can move the curve's tail by up to 3% of the work. All values are from plane waves to 600 eV and the PAW datasets Ru_sv_GW and H_GW. Stresses were corrected for the basis's Pulay stress. Moments, parallel on each face, were tried on any d elements among the atoms that lose bonds. A magnetic state is given if it's over 4 meV lower, so where moments are just setting in, a traction can be too high by a few per cent of the peak. PBEsol, RPBE and r²SCAN+rVV10 repeated the key energies, and the traction at r²SCAN's peak, as single points on its structures, strained to their own lattices, but for r²SCAN+rVV10, which is on r²SCAN's. The other functionals had the starting moments of r²SCAN's magnetic states, and tried no others. Bader's charges are from critic2. Neighbours are listed out to 3.22 Å, or to 1.22 times the nearest one's distance if that is more, and gaps are those on the k-mesh. There is no spin–orbit coupling, zero-point motion or temperature.", "known_errors": "On the cases calculated so far, the main method passed its check against published measurements, most of them taken from abstracts or at second hand: against hydrogen's measured heats of adsorption on metals, less those of solution, the sign was right in 16 of 16. The size was off by 27% (0.19 eV) at the median of 16, and typically 1.3 times the measured one, and the order was right in 96% of the pairs whose measurements differ by over 30%. In a few tests, a finer k-mesh, a thicker slab or single points in a second code, our DFT code, moved a guest's change in the relaxed work by about 0.01 eV, or under 1% of its cell's work. A harder search of 9 random cases moved none by over 0.01 eV. Those forms are included, but a face, or a guest on a site, may have a lower one too. The changes in the rigid work and the traction depend far more on the guest's form, and on how it lies to the cut: with N in AlN, two equally low forms give the first as 0.0 and −1.0 eV. ", "doubts": ["Some of these results are doubtful; see the notes after them."], "change_in_the_relaxed_work_eV_per_guest": {"r2SCAN": -0.92, "PBEsol": -0.83, "RPBE": -0.85, "r2SCAN+rVV10": -0.91}, "agreement_on_that_change": "The methods agree on the sign. They span 0.09 eV, or 10% of their mean size.", "change_in_the_relaxed_work_percent": {"r2SCAN": -10.1, "PBEsol": -8.6, "RPBE": -10.6, "r2SCAN+rVV10": -8.9}, "change_in_the_rigid_work_eV_per_guest": {"r2SCAN": -0.9, "PBEsol": -0.87, "RPBE": -0.84, "r2SCAN+rVV10": -0.9}, "change_in_the_peak_traction_percent": {"r2SCAN": -6.3, "PBEsol": -5.4, "RPBE": -5.6, "r2SCAN+rVV10": -6.0}, "agreement_on_the_traction's_change": "The methods agree on the sign. They span 0.9 percentage points, or 15% of their mean size.", "relaxed_work_of_separation_J_per_m2": {"with_guests": {"r2SCAN": 5.69, "PBEsol": 6.22, "RPBE": 4.86, "r2SCAN+rVV10": 6.5}, "clean": {"r2SCAN": 6.33, "PBEsol": 6.8, "RPBE": 5.44, "r2SCAN+rVV10": 7.13}}, "peak_traction_GPa": {"with_guests": {"r2SCAN": 41.4, "PBEsol": 44.5, "RPBE": 36.8, "r2SCAN+rVV10": 43.8}, "clean": {"r2SCAN": 44.2, "PBEsol": 47.1, "RPBE": 39.0, "r2SCAN+rVV10": 46.6}}, "cut": {"bonds_broken_in_the_cell": "4 Ru–Ru of 2.64 Å, 8 Ru–Ru of 2.70 Å", "outermost_atoms": "2 Ru on both faces", "gap_between_its_atomic_planes_ang": 1.56}, "perfect_crystal_r2SCAN": {"space_group": "P6_3/mmc (194)", "conventional_cell_to_which_the_indices_refer": {"a_ang": 2.704, "c_ang": 4.26, "gamma": 120.0}, "atoms": [{"element": "Ru", "neighbours_ang": "6 Ru at 2.641, 6 Ru at 2.704", "bader_charge_e": 0.0}]}, "guest_in_the_crystal_r2SCAN": {"distance_from_the_cut's_middle_ang": 0.0, "neighbours_ang": "6 Ru at 1.931", "bader_charge_e": -0.22, "expansion_along_the_normal_ang": 0.05, "starts_on_the_coarser_mesh": [{"start": "one of the search's", "ended": "as the one given"}, {"start": "one of the search's", "energy_eV": 0.51, "distance_from_the_cut's_middle_ang": 0.78, "neighbours_ang": "1 Ru at 1.715, 3 Ru at 1.737, 1 Ru at 2.568, 2 Ru at 3.149, 2 Ru at 3.169, 2 Ru at 3.191"}, {"start": "a shake of the best", "energy_eV": 0.0}], "structure": {"cell_ang": [[2.704, -4.26, 0.0], [2.704, 4.26, 0.0], [-1.352, 0.0, 11.76]], "atoms_ang": ["Ru -0.023 -1.076 0.786", "Ru 1.354 -3.232 1.585", "Ru 1.353 -1.090 3.132", "Ru 2.704 -3.221 3.899", "Ru 2.705 -1.091 5.466", "Ru 4.058 -3.223 6.245", "Ru 4.059 -1.093 7.812", "Ru 5.410 -3.225 8.579", "Ru 5.409 -1.082 10.126", "Ru 6.785 -3.238 10.926", "Ru 2.731 -1.077 0.785", "Ru 4.058 -3.225 1.561", "Ru 4.058 -1.096 3.122", "Ru 5.410 -3.221 3.898", "Ru 5.410 -1.091 5.468", "Ru 6.761 -3.224 6.243", "Ru 6.761 -1.093 7.813", "Ru 8.114 -3.218 8.589", "Ru 8.113 -1.089 10.150", "Ru 9.440 -3.237 10.926", "H 1.353 -2.157 -0.024"]}}, "guest_on_a_face_r2SCAN": {"face": "upper", "height_over_the_host's_outermost_atom_ang": 1.2, "neighbours_ang": "2 Ru at 1.793, 1 Ru at 2.862, 1 Ru at 2.935", "bader_charge_e": -0.26, "moment_muB": 0.0, "work_function_eV": {"upper_face": 5.14, "lower_face": 4.77}, "moment_muB_per_cell": 2.08, "starts_on_the_coarser_mesh": [{"start": "one of the search's", "energy_eV": 0.02, "face": "upper", "height_over_the_host's_outermost_atom_ang": 0.96, "neighbours_ang": "2 Ru at 1.829, 1 Ru at 2.156", "moment_muB": 0.0}, {"start": "one of the search's", "ended": "as the one given"}, {"start": "one of the search's", "energy_eV": 0.0}, {"start": "a shake of the best", "energy_eV": 0.0}], "structure": {"cell_ang": [[2.704, -4.26, 0.0], [2.704, 4.26, 0.0], [0.0, 0.0, 22.6]], "atoms_ang": ["Ru 0.002 -1.062 6.356", "Ru 1.352 -3.194 7.046", "Ru 1.354 -1.064 8.584", "Ru 2.706 -3.195 9.351", "Ru 2.706 -1.065 10.934", "Ru 4.058 -3.195 11.714", "Ru 4.058 -1.066 13.296", "Ru 5.410 -3.196 14.091", "Ru 5.410 -1.033 15.594", "Ru 6.738 -3.196 16.319", "Ru 2.706 -1.065 6.357", "Ru 4.060 -3.194 7.046", "Ru 4.058 -1.064 8.584", "Ru 5.410 -3.195 9.353", "Ru 5.410 -1.065 10.934", "Ru 6.762 -3.195 11.714", "Ru 6.762 -1.066 13.296", "Ru 8.114 -3.196 14.017", "Ru 8.114 -1.100 15.593", "Ru 9.490 -3.196 16.319", "H 2.706 1.015 17.522"]}}, "clean_slab_r2SCAN": {"work_function_eV": 4.78, "moment_muB_per_cell": 2.12, "largest_move_from_the_crystal's_sites_ang": 0.11}, "rigid_opening_with_guests_r2SCAN": {"columns": ["opening_ang", "energy_J_per_m2", "traction_GPa", "largest_moment_muB"], "rows": ["0 | 0.0 | 0.55 | –", "0.25 | 0.463 | 31.8 | –", "0.45 | 1.198 | 40.4 | –", "0.56 | 1.648 | 41.4 | –", "0.65 | 2.018 | 40.8 | –", "0.9 | 2.978 | 35.5 | –", "1.4 | 4.383 | 21.2 | –", "2.2 | 5.391 | 6.8 | 0.42", "apart | 5.871 | – | 0.48"]}, "rigid_opening_clean_r2SCAN": {"columns": ["opening_ang", "energy_J_per_m2", "traction_GPa", "largest_moment_muB"], "rows": ["0 | 0.0 | 0.43 | –", "0.25 | 0.489 | 33.6 | –", "0.45 | 1.269 | 42.9 | –", "0.57 | 1.792 | 44.2 | –", "0.65 | 2.143 | 43.7 | –", "0.9 | 3.177 | 38.6 | –", "1.4 | 4.739 | 24.2 | –", "2.2 | 5.918 | 8.25 | 0.42", "apart | 6.498 | – | 0.5"]}, "notes_on_the_results": {"doubts": ["From either of two starts, a single point for PBEsol's value kept under half the moments of the state that it repeats, so it may be another magnetic state's.", "From either of two starts, a single point for RPBE's value kept under half the moments of the state that it repeats, so it may be another magnetic state's.", "r²SCAN gave the host's atoms at the faces moments of up to 0.5 μB, though the crystal isn't a magnet. It tends to overstate metals' magnetism."]}, "run_times": ["r²SCAN relaxation of the crystal, in VASP (2 atoms): 491 s on 16 vCPUs (AMD EPYC).", "a search of cuts and their faces on the learned potential PET-MAD (10 atoms): 116 s on 16 vCPUs (Intel Xeon).", "r²SCAN relaxation of a slab, in VASP, 4 runs (10 to 20 atoms): 599 to 1,015 s each on 16 vCPUs (AMD EPYC).", "r²SCAN relaxation of a slab, from a shake, in VASP, 2 runs (10 to 20 atoms): 1,642 to 6,005 s each on 16 vCPUs (Intel Xeon).", "a search of faces in a wider cell on the learned potential PET-MAD (20 atoms): 102 s on 16 vCPUs (Intel Xeon).", "a search of a guest's sites on the learned potential PET-MAD (20 atoms): 107 s on 16 vCPUs (Intel Xeon).", "r²SCAN single point of the closed cell, in VASP, 2 runs (20 atoms): 378 to 1,045 s each on 16 vCPUs (AMD EPYC).", "r²SCAN single point of a slab, in VASP, 2 runs (20 atoms): 1,979 to 3,234 s each on 16 vCPUs (AMD EPYC, Intel Xeon).", "r²SCAN single point of a partly opened cut, in VASP, 7 runs (20 atoms): 1,838 to 9,983 s each on 16 vCPUs (AMD EPYC).", "PBEsol relaxation of the crystal, in VASP (2 atoms): 73 s on 16 vCPUs (AMD EPYC).", "PBEsol single point of the closed cell, in VASP (20 atoms): 476 s on 16 vCPUs (Intel Xeon).", "PBEsol single point of a slab, in VASP, 4 runs (20 atoms): 1,262 to 1,707 s each on 16 vCPUs (AMD EPYC, Intel Xeon).", "PBEsol single point of a partly opened cut, in VASP (20 atoms): 1,610 s on 16 vCPUs (AMD EPYC).", "RPBE relaxation of the crystal, in VASP (2 atoms): 80 s on 16 vCPUs (AMD EPYC).", "RPBE single point of the closed cell, in VASP (20 atoms): 527 s on 16 vCPUs (Intel Xeon).", "RPBE single point of a slab, in VASP, 4 runs (20 atoms): 1,525 to 2,806 s each on 16 vCPUs (AMD EPYC, Intel Xeon).", "RPBE single point of a partly opened cut, in VASP (20 atoms): 684 s on 16 vCPUs (Intel Xeon).", "r²SCAN+rVV10 single point of the closed cell, in VASP (20 atoms): 1,247 s on 16 vCPUs (AMD EPYC).", "r²SCAN+rVV10 single point of a slab, in VASP, 2 runs (20 atoms): 2,111 to 2,868 s each on 16 vCPUs (AMD EPYC, Intel Xeon).", "r²SCAN+rVV10 single point of a partly opened cut, in VASP (20 atoms): 1,327 s on 16 vCPUs (Intel Xeon).", "a search of a guest's sites under the faces on the learned potential PET-MAD (20 atoms): 30 s on 16 vCPUs (AMD EPYC).", "r²SCAN relaxation of a slab, in VASP, 4 runs (21 atoms): 1,912 to 6,463 s each on 32 vCPUs (AMD EPYC).", "r²SCAN relaxation of a slab, from a shake, in VASP (21 atoms): 4,581 s on 32 vCPUs (AMD EPYC).", "a search of a guest's sites in the crystal on the learned potential PET-MAD (20 atoms): 44 s on 16 vCPUs (Intel Xeon).", "r²SCAN relaxation of the crystal with its guest, in VASP, 2 runs (21 atoms): 648 to 721 s each on 32 vCPUs (AMD EPYC, Intel Xeon).", "r²SCAN relaxation of the crystal with its guest, from a shake, in VASP (21 atoms): 1,637 s on 32 vCPUs (Intel Xeon).", "r²SCAN single point of the closed cell, in VASP (21 atoms): 1,361 s on 32 vCPUs (AMD EPYC).", "r²SCAN single point of a slab, in VASP, 2 runs (21 atoms): 1,751 to 4,233 s each on 32 vCPUs (AMD EPYC, Intel Xeon).", "r²SCAN single point of a partly opened cut, in VASP, 7 runs (21 atoms): 1,470 to 9,170 s each on 32 vCPUs (AMD EPYC, Intel Xeon).", "PBEsol single point of the closed cell, in VASP (21 atoms): 741 s on 32 vCPUs (AMD EPYC).", "PBEsol single point of a slab, in VASP, 4 runs (21 atoms): 1,085 to 3,151 s each on 32 vCPUs (AMD EPYC, Intel Xeon).", "PBEsol single point of a partly opened cut, in VASP (21 atoms): 925 s on 32 vCPUs (AMD EPYC).", "RPBE single point of the closed cell, in VASP (21 atoms): 633 s on 32 vCPUs (Intel Xeon).", "RPBE single point of a slab, in VASP, 4 runs (21 atoms): 1,162 to 2,147 s each on 32 vCPUs (AMD EPYC, Intel Xeon).", "RPBE single point of a partly opened cut, in VASP (21 atoms): 960 s on 32 vCPUs (AMD EPYC).", "r²SCAN+rVV10 single point of the closed cell, in VASP (21 atoms): 2,791 s on 32 vCPUs (AMD EPYC).", "r²SCAN+rVV10 single point of a slab, in VASP, 2 runs (21 atoms): 1,810 to 5,205 s each on 32 vCPUs (AMD EPYC, Intel Xeon).", "r²SCAN+rVV10 single point of a partly opened cut, in VASP (21 atoms): 1,789 s on 32 vCPUs (AMD EPYC)."]}